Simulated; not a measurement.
{"material": "Pm-3m TiRe(110) on I-42d AgInSe₂(110)", "family": "metals on semiconductors and insulators", "design": {"substrate": "AgInSe2", "film": "TiRe", "fit": 1}, "method": "One abrupt interface between two stoichiometric slabs in vacuum, at 0 K, with the film strained to the substrate. Indices are on the axes of each space group's standard setting. Each crystal was relaxed beforehand in r²SCAN+rVV10 in VASP. The learned potential PET-MAD ranked its faces and endings, and with D3 chose the arrangement, and but for magnetic metals and some other magnets set the film's thinning and inner displacements and each slab's far face, which DFT holds as they are. r²SCAN+rVV10 in our DFT code (PAW, 480 eV, dipole correction) relaxed up to 6 Å on each side of the interface, and the same atoms of each slab alone, for up to three pairs of endings. The values are those of the pair with the highest work of separation less the cost of its two cuts, which is the potential's less what the bare slabs gain in DFT. Band edges are those of the unstrained bulk crystals in HSE06, plus any spin–orbit shift from r²SCAN in VASP, lined up by the atoms' potentials in each slab's middle, and followed to the interface along any field there.", "check_against_measurements": {"summary": "The barriers were compared with published measurements on 249 pairs, whatever face was measured and with a pair's two barriers related by its measured gap, and were 0.45 eV off for electrons and 0.53 for holes (root mean square), with the largest misses on wide gaps. Their differences between two substrates under one metal beat predicting none, though for electrons only narrowly without the gaps of over 5 eV, but those between two metals on one substrate didn't: they were 0.44 eV off against 0.38, though 70% of those measured at 0.2 eV or more had the right sign. The works were compared with those of 62 pairs, mostly from liquid drops on ceramics or glass and then raised by 28% (the median by which the solid metals' calculated surface energies exceed their liquids' measured surface tensions), and were 0.76 J/m² too high on average, most of all on nitrides, SiC and diamond, and their differences were worse than predicting none (1.04 against 0.54 J/m²). The dipole is unchecked. Where two metals' barriers were calculated to differ by 0.65 eV or more, the measured difference was typically a third of that, so a ranking of metals is the calculation's, and may not hold in real contacts. The 25 electron barriers that were calculated at 0.6 eV or less, with 1.5 eV or more for holes, were 0.5 eV too low on average. About a fifth of the library was added after this comparison: most of its magnets, ordered alloys and semimetals, every crystal of over 24 atoms, and those with Pr, Nd or a noble gas. Eleven electron barriers with those metals, seven of them Cr's, were then 0.77 eV off, or 0.43 without Cr on BN, which was 2.2 eV too low. Three more were stopped unfinished.", "properties": {"electron barrier": {"bar": "missed, with an error in a change of substrate of 0.63 eV, against a bar of 0.40 and 1.31 for predicting no change", "least_change_taken_as_resolved": "0.65 eV"}, "hole barrier": {"bar": "missed, with an error in a change of substrate of 0.80 eV, against a bar of 0.40 and 1.71 for predicting no change", "least_change_taken_as_resolved": "0.8 eV"}}, "failed": {"a barrier's change between two metals on one substrate": "an error of 0.44 eV, against a bar of 0.40 and 0.38 for predicting no change", "work of separation": "an error in a change of 1.04 J/m², against a bar of 0.45 and 0.54 for predicting no change"}}, "known_limit": "Against measurements of liquid metals on crystals with a gap, this method's works of separation did worse than predicting no change. They are those of ideal, clean faces, and can be many times the measured ones, above all on diamond, SiC and nitrides. Our DFT code often warns that a k-mesh, which is shifted off Γ, lacks the crystal's symmetry. For 107 bulk crystals with that warning, the HSE06 gaps were within 0.1 eV of VASP's. Its effect on the slabs is untested.", "warnings": ["Nothing tests how far the two crystals would react in time, or whether this interface could be grown. Other faces, endings or oxygen contents can give very different values."], "caution": "Some of these results are doubtful; see the notes after them.", "substrate": {"formula": "AgInSe2", "space_group": "I-42d", "lattice_lengths_A": [6.128, 6.128, 11.779], "face": "(110)", "cells_in_the_ending": 1, "outer_planes_before_relaxing": "AgInSe₂, AgInSe₂ at 2.2 Å", "on_the_relaxed_bare_face": "each element's outermost atom lies at a depth of 0.0 Å for Se, 1.1 Å for In and 1.2 Å for Ag", "hse06_gap_eV": 0.88, "r2scan_rvv10_gap_without_spin_orbit_coupling_eV": 0.36, "spin_orbit_coupling_included": true, "bare_ionisation_energy_eV": 5.91, "bare_electron_affinity_eV": 5.03}, "film": {"formula": "TiRe", "space_group": "Pm-3m", "lattice_lengths_A": [3.097, 3.097, 3.097], "face": "(110)", "cells_in_the_ending": 1, "outer_planes_before_relaxing": "TiRe, TiRe at 2.2 Å", "on_the_relaxed_bare_face": "each element's outermost atom lies at a depth of 0.0 Å for Re and 0.0 Å for Ti", "note": "The lattice lengths are the unstrained crystal's, and the bare levels the strained film's.", "bare_work_function_eV": 4.95}, "fit": "4 cells of TiRe(110) on 1 of AgInSe₂(110), with [1-1-2] along [1-11], in 51.0 Å² and 92 atoms; the film is strained by −1.1% and −4.9% in the plane and +3.5% along its normal", "values": {"electron_barrier_eV": -0.4, "hole_barrier_eV": 1.28, "work_of_separation_J_per_m2": 2.28, "shortest_distance_across_A": 2.46, "interface_dipole_eV": 0.32}, "standard_errors": {"electron_barrier_eV": 0.4, "hole_barrier_eV": 0.4, "interface_dipole_eV": 0.4}, "definitions": {"electron_barrier_eV": "The substrate's conduction edge less the Fermi level.", "hole_barrier_eV": "The Fermi level less the substrate's valence edge.", "work_of_separation_J_per_m2": "The energy to part the interface into two relaxed slabs, with the film still strained.", "shortest_distance_across_A": "The shortest distance between an atom of the substrate and one of the film.", "interface_dipole_eV": "How far joining raises the film's levels against the substrate's, from where a common vacuum level puts them.", "standard_errors": "Rough allowances for tied endings, a field in a slab, charge in r²SCAN's bands or a semimetal's gap on the k-mesh. They aren't statistical, and leave out the method's own error."}, "search": ["the learned potential PET-MAD, with D3's dispersion, relaxed 32 placings, and has a work of separation of 2.72 J/m² for this one", "AgInSe₂ ends, before relaxing and in one cell of its face, in AgInSe₂, AgInSe₂ at 2.2 Å", "TiRe ends, before relaxing and in one cell of its face, in TiRe, TiRe at 2.2 Å"], "other_endings": [], "bonding": "shortest distance across 2.46 Å (Re–Se, the film's atom first); contacts within 1.17 times their covalent radii and 0.7 Å of both atoms' shortest: Re–Se 7.8 per nm² at 2.46–2.53 Å, Re–Ag 3.9 per nm² at 2.75–2.90 Å, Re–In 3.9 per nm² at 2.76–2.78 Å, Ti–Se 7.8 per nm² at 2.76–2.95 Å, Ti–Ag 2.0 per nm² at 2.79 Å, Ti–In 3.9 per nm² at 3.23–3.24 Å", "structure": {"cell_A": [[7.312, 0.0, 0.0], [-2.176, 6.981, 0.0], [0.0, 0.0, 50.4]], "symbols": "Se Ag In Se Se Ag In Se Se Ag In Se Se Ag In Se Se Ag In Se Se Ag In Se Se Ag In Se Se Ag In Se Se Ag In Se Se Ag In Se Se Ag In Se Ti Re Ti Re Ti Re Ti Re Ti Re Ti Re Ti Re Ti Re Ti Re Ti Re Ti Re Ti Re Ti Re Ti Re Ti Re Ti Re Ti Re Ti Re Ti Re Ti Re Ti Re Ti Re Ti Re Ti Re", "substrate_atoms": 44, "positions_from_the_learned_potential_A": [[2.7, 6.18, 7.4], [2.33, 3.94, 8.58], [6.84, 0.23, 8.53], [0.02, 2.69, 7.95], [-0.86, 6.19, 10.07], [1.83, 6.79, 9.78], [-1.11, 3.61, 10.08], [3.83, 2.53, 10.16], [0.09, 2.65, 12.21], [7.29, 0.0, 12.23], [2.56, 3.46, 12.23], [2.64, 6.07, 12.22], [3.74, 2.6, 14.37], [6.22, 3.49, 14.39], [3.66, 0.0, 14.39], [-0.98, 6.13, 14.41], [2.68, 6.13, 16.53], [2.57, 3.49, 16.56], [7.31, 0.0, 16.56], [0.08, 2.6, 16.58], [-1.0, 6.09, 18.7], [3.66, 0.0, 18.72], [6.22, 3.49, 18.72], [3.77, 2.64, 18.75], [0.11, 2.64, 20.87], [7.31, 0.0, 20.89], [2.57, 3.49, 20.89], [2.65, 6.09, 20.91], [3.74, 2.6, 23.03], [6.22, 3.49, 23.06], [3.66, 0.0, 23.06], [-0.98, 6.13, 23.08], [2.65, 6.15, 25.27], [2.73, 3.37, 25.3], [5.1, 6.98, 25.18], [0.2, 2.59, 25.18], [-0.84, 6.18, 27.29], [3.61, 0.7, 27.0], [-1.05, 3.54, 27.2], [3.73, 3.22, 27.68], [-0.46, 2.87, 29.79], [5.19, 5.72, 29.46], [2.42, 1.53, 29.42], [2.32, 6.29, 29.76], [2.32, 1.47, 43.0], [-0.15, 0.59, 42.92], [-1.14, 6.7, 40.71], [1.13, 2.34, 40.78], [2.32, 1.47, 38.51], [-0.15, 0.59, 38.5], [-1.14, 6.71, 36.26], [1.13, 2.35, 36.25], [2.32, 1.49, 34.05], [-0.15, 0.61, 33.98], [-1.09, 6.77, 31.86], [1.13, 2.37, 31.71], [2.52, 6.7, 43.0], [0.04, 5.83, 42.92], [1.23, 4.96, 40.71], [3.5, 0.59, 40.78], [2.51, 6.7, 38.51], [0.04, 5.83, 38.5], [1.23, 4.96, 36.24], [3.51, 0.59, 36.25], [2.51, 6.7, 34.01], [0.05, 5.83, 33.98], [1.21, 4.94, 31.69], [3.54, 0.59, 31.76], [-0.05, 3.21, 43.0], [4.79, 2.34, 42.92], [5.97, 1.47, 40.71], [-1.24, 4.09, 40.78], [-0.06, 3.21, 38.51], [4.79, 2.34, 38.5], [5.97, 1.47, 36.24], [-1.24, 4.08, 36.26], [-0.06, 3.21, 33.99], [4.79, 2.35, 33.97], [5.96, 1.44, 31.72], [6.01, 4.15, 31.74], [4.89, 4.96, 43.0], [2.42, 4.08, 42.92], [3.6, 3.21, 40.71], [3.7, 5.83, 40.78], [4.88, 4.96, 38.51], [2.42, 4.09, 38.5], [3.6, 3.22, 36.25], [3.7, 5.83, 36.26], [4.89, 4.97, 34.06], [2.41, 4.09, 33.96], [3.6, 3.21, 31.79], [3.75, 5.8, 31.77]], "relaxed_positions_A": [[2.7, 6.18, 7.4], [2.33, 3.94, 8.58], [6.84, 0.23, 8.53], [0.02, 2.69, 7.95], [-0.86, 6.19, 10.07], [1.83, 6.79, 9.78], [-1.11, 3.61, 10.08], [3.83, 2.53, 10.16], [0.09, 2.65, 12.21], [7.29, 0.0, 12.23], [2.56, 3.46, 12.23], [2.64, 6.07, 12.22], [3.74, 2.6, 14.37], [6.22, 3.49, 14.39], [3.66, 0.0, 14.39], [-0.98, 6.13, 14.41], [2.68, 6.13, 16.53], [2.57, 3.49, 16.56], [7.31, 0.0, 16.56], [0.08, 2.6, 16.58], [-1.0, 6.09, 18.7], [3.66, 0.0, 18.72], [6.22, 3.49, 18.72], [3.77, 2.64, 18.75], [0.11, 2.64, 20.87], [7.31, 0.0, 20.89], [2.57, 3.49, 20.89], [2.65, 6.09, 20.91], [3.74, 2.6, 23.03], [6.22, 3.49, 23.06], [3.66, 0.0, 23.06], [-0.98, 6.13, 23.08], [2.76, 6.07, 25.16], [2.72, 3.26, 25.34], [5.16, 7.1, 25.21], [0.12, 2.69, 25.21], [-0.79, 6.46, 27.38], [3.84, 0.77, 26.7], [-1.28, 3.75, 27.19], [3.54, 3.06, 27.78], [-0.31, 3.22, 29.81], [5.16, 5.86, 29.51], [2.19, 1.42, 29.48], [2.39, 6.49, 29.81], [2.18, 1.45, 43.08], [-0.29, 0.58, 43.01], [-1.28, 6.69, 40.8], [1.0, 2.32, 40.87], [2.18, 1.45, 38.59], [-0.29, 0.58, 38.59], [-1.28, 6.69, 36.35], [0.99, 2.32, 36.33], [2.18, 1.45, 34.14], [-0.31, 0.58, 34.06], [-1.22, 6.75, 31.98], [0.96, 2.33, 31.79], [2.38, 6.69, 43.08], [-0.09, 5.81, 43.01], [1.09, 4.94, 40.8], [3.37, 0.58, 40.87], [2.38, 6.69, 38.59], [-0.09, 5.81, 38.59], [1.09, 4.94, 36.31], [3.37, 0.57, 36.33], [2.37, 6.68, 34.05], [-0.09, 5.8, 34.07], [1.08, 4.93, 31.67], [3.4, 0.54, 31.79], [-0.19, 3.2, 43.08], [4.65, 2.32, 43.01], [5.84, 1.45, 40.8], [-1.38, 4.07, 40.87], [-0.19, 3.2, 38.59], [4.65, 2.32, 38.59], [5.83, 1.45, 36.31], [-1.38, 4.07, 36.33], [-0.2, 3.19, 34.04], [4.65, 2.31, 34.04], [5.83, 1.44, 31.66], [5.82, 4.15, 31.76], [4.75, 4.94, 43.08], [2.28, 4.07, 43.01], [3.47, 3.2, 40.8], [3.56, 5.81, 40.87], [4.75, 4.94, 38.59], [2.28, 4.07, 38.59], [3.46, 3.19, 36.34], [3.56, 5.81, 36.33], [4.74, 4.93, 34.15], [2.26, 4.07, 34.05], [3.42, 3.13, 31.92], [3.65, 5.72, 31.81]], "largest_force_eV_per_A": 0.065}, "notes_on_the_results": {"warnings": ["The Fermi level has reached r²SCAN's own conduction band, whose carriers hold it back, so the barriers are less sure. The edges are read just behind the relaxed atoms.", "A negative barrier's size isn't reliable, since the edges were corrected after the charge had settled, and the k-mesh misses the band's extremum. It means that there is little or no barrier, and that the other is about the gap.", "The joined cell has rearranged, moving an atom of In in AgInSe₂ by 2.1 Å, and another search could end elsewhere."]}, "run_times": ["structure search with the learned potential PET-MAD and D3 (92 atoms): 125 s on 16 vCPUs (Intel Xeon).", "r²SCAN+rVV10 potentials and edges of a bulk crystal in our DFT code (8 atoms): 7 s on 16 vCPUs (AMD EPYC).", "HSE06 band edges of a bulk crystal in our DFT code (8 atoms): 14 s on 16 vCPUs (AMD EPYC).", "r²SCAN+rVV10 relaxation of a slab in our DFT code, 3 runs (44 to 92 atoms): 35 to 1,449 s each on 16 vCPUs (AMD EPYC, Intel Xeon).", "r²SCAN+rVV10 single point of a slab in our DFT code (92 atoms): 298 s on 60 vCPUs (Intel Xeon).", "r²SCAN+rVV10 single point of a slab in our DFT code, 2 runs (44 to 48 atoms): 97 to 180 s each on 16 vCPUs (AMD EPYC, Intel Xeon)."]}